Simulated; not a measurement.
{"series": "Reactions of RhCl(CO)2 in the gas: oxidative addition", "what_changes": "the other molecule", "about": "These values are gathered from the members' own records, and the series may have further members that aren't given here. A pair of members is compared in the methods that have both. The methods disagree on it if two put it in opposite orders, each by more than any stated margin, and it's otherwise too close to tell if one is within that margin. Signs are counted likewise. A percentage is null where the mean size is within the margin. Agreement between methods doesn't show that they're right.", "quantities": [{"quantity": "the reaction's enthalpy at 298 K, in kJ/mol", "methods_and_checks": ["Single points in def2-TZVPD in PySCF, on ωB97X-D3(BJ) structures (or in a few cases ωB97X-V's) that the learned potential OrbMol-v2 proposed, with harmonic thermal terms. Each is one reaction of free molecules in the gas, which was listed by rule, and the pair may react faster in another way. Against measurements on small molecules, ωB97M-V missed three of our five marks. Its reaction enthalpies are off by 7 kJ/mol on average (8%) in 27 cases with no transition metal, which passed, and by 20 (24%) in 14 with one, which missed. Its 16 rates of abstraction are off threefold on average, which passed. Its 12 other rates are off twentyfold, and their changes between like cases by 106%, which missed. The worst are its only two of transition metals: Ti(NMe2)4 with NH3 is ten million times too slow, for no known reason, and Fe(CO)4 with H2, which changes spin, 20,000 times too fast. Its 20 activation energies are off by 7 kJ/mol (42%), which missed. In that order CCSD(T), which lacks that Ti case, is off by 6%, 16%, elevenfold, eightfold and 21%. Four more cases have no calculated rate. Nearly all the rates are of silanes and germanes, and none is of Mo, W, Ru, Rh or Ir, nor of an exchange between centres, a silylation, an addition to an oxo or a transfer of O."], "members": [{"member": "RhCl(CO)2 + CH3CH2I → Rh(C2H5)ClI(CO)2", "note": "Its own record has doubts.", "ωB97M-V": -76.3, "PW6B95-D3(BJ)": -71.7, "PBE0-D3(BJ)": -69.8, "r²SCAN-D4": -78.3}, {"member": "RhCl(CO)2 + CH3OH → RhH(CH3O)Cl(CO)2", "note": "Its own record has doubts.", "ωB97M-V": 34.4, "PW6B95-D3(BJ)": 41.6, "PBE0-D3(BJ)": 38.7, "r²SCAN-D4": 6.5}, {"member": "RhCl(CO)2 + CH4 → RhH(CH3)Cl(CO)2", "note": "Its own record has doubts.", "ωB97M-V": 47.7, "PW6B95-D3(BJ)": 61.9, "PBE0-D3(BJ)": 53.9, "r²SCAN-D4": 41.3}, {"member": "RhCl(CO)2 + Cl2 → RhCl3(CO)2", "ωB97M-V": -142.7, "PW6B95-D3(BJ)": -138.1, "PBE0-D3(BJ)": -141.7, "r²SCAN-D4": -169.4}, {"member": "RhCl(CO)2 + GeH4 → RhH(GeH3)Cl(CO)2", "note": "Its own record has doubts.", "ωB97M-V": -79.9, "PW6B95-D3(BJ)": -69.2, "PBE0-D3(BJ)": -74.4, "r²SCAN-D4": -75.2}, {"member": "RhCl(CO)2 + H2 → RhH2Cl(CO)2", "note": "Its own record has doubts.", "ωB97M-V": -38.5, "PW6B95-D3(BJ)": -19.1, "PBE0-D3(BJ)": -27.4, "r²SCAN-D4": -27.9}, {"member": "RhCl(CO)2 + H2O → RhH(OH)Cl(CO)2", "note": "Its own record has doubts.", "ωB97M-V": 32.8, "PW6B95-D3(BJ)": 41.8, "PBE0-D3(BJ)": 37.9, "r²SCAN-D4": 7.6}, {"member": "RhCl(CO)2 + H2S → RhH(SH)Cl(CO)2", "note": "Its own record has doubts.", "ωB97M-V": -38.0, "PW6B95-D3(BJ)": -34.1, "PBE0-D3(BJ)": -41.7, "r²SCAN-D4": -58.9}, {"member": "RhCl(CO)2 + HBr → RhHBrCl(CO)2", "note": "Its own record has doubts.", "ωB97M-V": -61.8, "PW6B95-D3(BJ)": -49.6, "PBE0-D3(BJ)": -50.0, "r²SCAN-D4": -53.8}, {"member": "RhCl(CO)2 + HF → RhHClF(CO)2", "note": "Its own record has doubts.", "ωB97M-V": 25.4, "PW6B95-D3(BJ)": 34.9, "PBE0-D3(BJ)": 33.9, "r²SCAN-D4": 1.3}, {"member": "RhCl(CO)2 + HI → RhHClI(CO)2", "note": "Its own record has doubts.", "ωB97M-V": -81.3, "PW6B95-D3(BJ)": -72.8, "PBE0-D3(BJ)": -74.6, "r²SCAN-D4": -76.6}, {"member": "RhCl(CO)2 + N2H4 → Rh(NH2)2Cl(CO)2", "note": "Its own record has doubts.", "ωB97M-V": -32.2, "PW6B95-D3(BJ)": -27.6, "PBE0-D3(BJ)": -26.8, "r²SCAN-D4": -66.2}, {"member": "RhCl(CO)2 + NH3 → RhH(NH2)Cl(CO)2", "note": "Its own record has doubts.", "ωB97M-V": 31.4, "PW6B95-D3(BJ)": 39.7, "PBE0-D3(BJ)": 32.3, "r²SCAN-D4": 7.1}, {"member": "RhCl(CO)2 + PH3 → RhH(PH2)Cl(CO)2", "note": "Its own record has doubts.", "ωB97M-V": -49.9, "PW6B95-D3(BJ)": -44.2, "PBE0-D3(BJ)": -50.7, "r²SCAN-D4": -51.4}, {"member": "RhCl(CO)2 + Si2H6 → Rh(SiH3)2Cl(CO)2", "note": "Its own record has doubts.", "ωB97M-V": -130.9, "PW6B95-D3(BJ)": -119.2, "PBE0-D3(BJ)": -120.2, "r²SCAN-D4": -123.6}, {"member": "RhCl(CO)2 + SiH2Cl2 → Rh(SiH2Cl)Cl2(CO)2", "note": "Its own record has doubts.", "ωB97M-V": -39.2, "PW6B95-D3(BJ)": -39.0, "PBE0-D3(BJ)": -39.2, "r²SCAN-D4": -44.9}, {"member": "RhCl(CO)2 + SiH2Cl2 → RhH(SiHCl2)Cl(CO)2", "note": "Its own record has doubts.", "ωB97M-V": -96.2, "PW6B95-D3(BJ)": -83.3, "PBE0-D3(BJ)": -89.8, "r²SCAN-D4": -90.7}, {"member": "RhCl(CO)2 + SiH4 → RhH(SiH3)Cl(CO)2", "note": "Its own record has doubts.", "ωB97M-V": -84.4, "PW6B95-D3(BJ)": -72.6, "PBE0-D3(BJ)": -79.0, "r²SCAN-D4": -78.8}, {"member": "RhCl(CO)2 + SiHCl3 → RhH(SiCl3)Cl(CO)2", "note": "Its own record has doubts.", "ωB97M-V": -97.8, "PW6B95-D3(BJ)": -84.0, "PBE0-D3(BJ)": -90.2, "r²SCAN-D4": -89.7}], "agreement": {"margin": 4.0, "all methods": {"on_each_member's_sign": {"agree": 18, "disagree": 0, "too_close_to_tell": 1}, "on_each_pair's_order": {"agree": 148, "disagree": 8, "too_close_to_tell": 15}}, "PW6B95-D3(BJ) against ωB97M-V": {"on_each_member's_sign": {"agree": 19, "disagree": 0}, "on_each_pair's_order": {"agree": 157, "disagree": 1, "too_close_to_tell": 13}, "mean_difference": 9.09, "mean_absolute_difference_as_percent_of_the_mean_size": 14.2, "mean_absolute_difference_in_changes_between_members_as_percent_of_their_mean_size": 7.9}, "PBE0-D3(BJ) against ωB97M-V": {"on_each_member's_sign": {"agree": 19, "disagree": 0}, "on_each_pair's_order": {"agree": 157, "disagree": 0, "too_close_to_tell": 14}, "mean_difference": 5.19, "mean_absolute_difference_as_percent_of_the_mean_size": 8.8, "mean_absolute_difference_in_changes_between_members_as_percent_of_their_mean_size": 7.1}, "r²SCAN-D4 against ωB97M-V": {"on_each_member's_sign": {"agree": 18, "disagree": 0, "too_close_to_tell": 1}, "on_each_pair's_order": {"agree": 150, "disagree": 7, "too_close_to_tell": 14}, "mean_difference": -7.59, "mean_absolute_difference_as_percent_of_the_mean_size": 20.7, "mean_absolute_difference_in_changes_between_members_as_percent_of_their_mean_size": 26.4}}}, {"quantity": "the enthalpy of the fastest path's highest saddle over the free reactants at 298 K, in kJ/mol", "methods_and_checks": ["Single points in def2-TZVPD in PySCF, on ωB97X-D3(BJ) structures (or in a few cases ωB97X-V's) that the learned potential OrbMol-v2 proposed, with harmonic thermal terms. Each is one reaction of free molecules in the gas, which was listed by rule, and the pair may react faster in another way. Against measurements on small molecules, ωB97M-V missed three of our five marks. Its reaction enthalpies are off by 7 kJ/mol on average (8%) in 27 cases with no transition metal, which passed, and by 20 (24%) in 14 with one, which missed. Its 16 rates of abstraction are off threefold on average, which passed. Its 12 other rates are off twentyfold, and their changes between like cases by 106%, which missed. The worst are its only two of transition metals: Ti(NMe2)4 with NH3 is ten million times too slow, for no known reason, and Fe(CO)4 with H2, which changes spin, 20,000 times too fast. Its 20 activation energies are off by 7 kJ/mol (42%), which missed. In that order CCSD(T), which lacks that Ti case, is off by 6%, 16%, elevenfold, eightfold and 21%. Four more cases have no calculated rate. Nearly all the rates are of silanes and germanes, and none is of Mo, W, Ru, Rh or Ir, nor of an exchange between centres, a silylation, an addition to an oxo or a transfer of O."], "members": [{"member": "RhCl(CO)2 + CH3CH2I → Rh(C2H5)ClI(CO)2", "note": "Its own record has doubts.", "ωB97M-V": 13.0, "PW6B95-D3(BJ)": 2.4, "PBE0-D3(BJ)": 3.6, "r²SCAN-D4": -11.4}, {"member": "RhCl(CO)2 + CH3OH → RhH(CH3O)Cl(CO)2", "note": "Its own record has doubts.", "ωB97M-V": 74.8, "PW6B95-D3(BJ)": 77.3, "PBE0-D3(BJ)": 73.4, "r²SCAN-D4": 41.2}, {"member": "RhCl(CO)2 + CH4 → RhH(CH3)Cl(CO)2", "note": "Its own record has doubts.", "ωB97M-V": 61.3, "PW6B95-D3(BJ)": 72.4, "PBE0-D3(BJ)": 63.6, "r²SCAN-D4": 53.5}, {"member": "RhCl(CO)2 + GeH4 → RhH(GeH3)Cl(CO)2", "note": "Its own record has doubts.", "ωB97M-V": -74.4, "PW6B95-D3(BJ)": -68.4, "PBE0-D3(BJ)": -72.1, "r²SCAN-D4": -73.7}, {"member": "RhCl(CO)2 + H2 → RhH2Cl(CO)2", "note": "Its own record has doubts.", "ωB97M-V": -41.3, "PW6B95-D3(BJ)": -22.5, "PBE0-D3(BJ)": -30.6, "r²SCAN-D4": -29.7}, {"member": "RhCl(CO)2 + H2O → RhH(OH)Cl(CO)2", "note": "Its own record has doubts.", "ωB97M-V": 71.8, "PW6B95-D3(BJ)": 75.7, "PBE0-D3(BJ)": 71.0, "r²SCAN-D4": 41.4}, {"member": "RhCl(CO)2 + H2S → RhH(SH)Cl(CO)2", "note": "Its own record has doubts.", "ωB97M-V": -28.7, "PW6B95-D3(BJ)": -28.9, "PBE0-D3(BJ)": -37.3, "r²SCAN-D4": -52.8}, {"member": "RhCl(CO)2 + HBr → RhHBrCl(CO)2", "note": "Its own record has doubts.", "ωB97M-V": -31.4, "PW6B95-D3(BJ)": -33.4, "PBE0-D3(BJ)": -39.7, "r²SCAN-D4": -53.1}, {"member": "RhCl(CO)2 + HF → RhHClF(CO)2", "note": "Its own record has doubts.", "ωB97M-V": 57.7, "PW6B95-D3(BJ)": 60.2, "PBE0-D3(BJ)": 57.7, "r²SCAN-D4": 26.7}, {"member": "RhCl(CO)2 + HI → RhHClI(CO)2", "note": "Its own record has doubts.", "ωB97M-V": -51.7, "PW6B95-D3(BJ)": -53.7, "PBE0-D3(BJ)": -55.1, "r²SCAN-D4": -57.0}, {"member": "RhCl(CO)2 + N2H4 → Rh(NH2)2Cl(CO)2", "note": "Its own record has doubts.", "ωB97M-V": 66.5, "PW6B95-D3(BJ)": 57.7, "PBE0-D3(BJ)": 57.1, "r²SCAN-D4": 11.7}, {"member": "RhCl(CO)2 + NH3 → RhH(NH2)Cl(CO)2", "note": "Its own record has doubts.", "ωB97M-V": 56.5, "PW6B95-D3(BJ)": 60.9, "PBE0-D3(BJ)": 52.7, "r²SCAN-D4": 29.0}, {"member": "RhCl(CO)2 + PH3 → RhH(PH2)Cl(CO)2", "note": "Its own record has doubts.", "ωB97M-V": -39.5, "PW6B95-D3(BJ)": -35.4, "PBE0-D3(BJ)": -44.0, "r²SCAN-D4": -54.1}, {"member": "RhCl(CO)2 + Si2H6 → Rh(SiH3)2Cl(CO)2", "note": "Its own record has doubts.", "ωB97M-V": -74.0, "PW6B95-D3(BJ)": -75.2, "PBE0-D3(BJ)": -78.2, "r²SCAN-D4": -80.1}, {"member": "RhCl(CO)2 + SiH2Cl2 → Rh(SiH2Cl)Cl2(CO)2", "note": "Its own record has doubts.", "ωB97M-V": -32.2, "PW6B95-D3(BJ)": -35.4, "PBE0-D3(BJ)": -33.2, "r²SCAN-D4": -33.7}], "agreement": {"margin": 4.0, "all methods": {"on_each_member's_sign": {"agree": 14, "disagree": 1}, "on_each_pair's_order": {"agree": 84, "disagree": 9, "too_close_to_tell": 12}}, "PW6B95-D3(BJ) against ωB97M-V": {"on_each_member's_sign": {"agree": 14, "disagree": 0, "too_close_to_tell": 1}, "on_each_pair's_order": {"agree": 88, "disagree": 4, "too_close_to_tell": 13}, "mean_difference": 1.69, "mean_absolute_difference_as_percent_of_the_mean_size": 10.5, "mean_absolute_difference_in_changes_between_members_as_percent_of_their_mean_size": 12.5}, "PBE0-D3(BJ) against ωB97M-V": {"on_each_member's_sign": {"agree": 14, "disagree": 0, "too_close_to_tell": 1}, "on_each_pair's_order": {"agree": 92, "disagree": 3, "too_close_to_tell": 10}, "mean_difference": -2.63, "mean_absolute_difference_as_percent_of_the_mean_size": 9.0, "mean_absolute_difference_in_changes_between_members_as_percent_of_their_mean_size": 9.3}, "r²SCAN-D4 against ωB97M-V": {"on_each_member's_sign": {"agree": 14, "disagree": 1}, "on_each_pair's_order": {"agree": 85, "disagree": 7, "too_close_to_tell": 13}, "mean_difference": -18.0, "mean_absolute_difference_as_percent_of_the_mean_size": 38.1, "mean_absolute_difference_in_changes_between_members_as_percent_of_their_mean_size": 29.9}}}]}